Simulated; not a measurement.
{"formula": "Mg6ZrO8", "space_group": "Fm-3m", "property": "phonon spectrum", "method": {"name": "harmonic phonons by finite displacements in r²SCAN", "program": "The DFT code for the forces and phonopy 4.13 for the interpolation, with our own scripts for the force constants and sums", "known_error": "In our tests of r²SCAN on insulators without moments, the highest optical frequency at Γ, without any longitudinal shift, was typically 1.3% from the measured one (91 crystals) and the entropy at 298 K 1.2% (62), with nine in ten within about 6 and 4%, but one soft polar mode was 30% too low."}, "notes": ["The force constants are from frozen waves at 6 distinct wavevectors, on a superlattice that is at least 17 Å across.", "The LO–TO splitting is from Born charges and ε∞ found by perturbation theory with r²SCAN.", "The optical frequencies at Γ are without the shift of the longitudinal modes.", "The sums over the modes are given whether or not the crystal survives to each temperature, and leave out anharmonicity and thermal expansion.", "An instability between the calculated wavevectors could be missed, as could a weak one to a uniform strain.", "The Debye temperature is that of a Debye spectrum with the same mean frequency, and can lie far from the usual one, which rests on the sound waves.", "The dispersion's lines are in the reciprocal axes of the conventional cell, and run from Γ up to the wave that doubles the primitive cell. A point with * is interpolated, which is least sure for the lowest branches, and can make a real mode imaginary. At ζ = 0 the longitudinal modes have their shift for that direction.", "The remaining notes are on the crystal's structure and ground state.", "The gap in r²SCAN is typically 20 to 30% too narrow, by our tests."], "structure": {"cell": {"a": 8.577}, "sites": [["Mg", "24d", 0, 0.25, 0.25], ["Zr", "4a", 0, 0, 0], ["O", "8c", 0.25, 0.25, 0.25], ["O", "24e", 0.2404, 0, 0]], "relaxed_in": "r²SCAN", "starting_structure": "a guess, made by putting other elements into a structure that a learned potential had relaxed, and scaling its cell"}, "values": {"has_imaginary_modes": false, "highest_frequency_cm-1": 710, "optical_frequencies_at_gamma_cm-1": [160, 160, 160, 174, 174, 174, 248, 248, 283, 283, 283, 316, 316, 316, 326, 326, 326, 336, 336, 336, 343, 343, 343, 355, 355, 355, 414, 414, 414, 500, 500, 500, 524, 531, 531, 531, 536, 536, 588, 588, 588, 689], "highest_longitudinal_frequency_at_gamma_cm-1": 710, "frequencies_at_zone_boundary_cm-1": {"L": [114, 114, 162, 176, 176, 183, 183, 209, 246, 270, 270, 297, 297, 310, 313, 322, 322, 326, 326, 336, 346, 349, 349, 353, 353, 371, 371, 371, 390, 407, 407, 420, 473, 493, 493, 502, 502, 527, 536, 536, 578, 578, 594, 694, 701], "X": [155, 155, 171, 171, 171, 210, 221, 221, 223, 275, 291, 292, 292, 302, 302, 305, 307, 341, 341, 343, 356, 356, 363, 363, 364, 378, 381, 381, 398, 398, 403, 415, 462, 462, 493, 493, 496, 507, 539, 554, 591, 591, 603, 654, 694]}, "dispersion_cm-1": {"(ζ, 0, 0)": {"ζ = 0": [0, 0, 0, 160, 160, 160, 174, 174, 178, 248, 248, 283, 283, 283, 316, 316, 316, 326, 326, 326, 336, 336, 343, 343, 343, 355, 355, 355, 412, 414, 414, 497, 500, 500, 524, 531, 531, 531, 536, 536, 538, 588, 588, 689, 710], "ζ = 1/2": [102, 102, 142, 166, 176, 176, 186, 186, 210, 233, 268, 296, 300, 300, 317, 317, 324, 324, 327, 335, 341, 341, 350, 350, 360, 362, 371, 371, 408, 408, 412, 457, 476, 476, 494, 515, 515, 516, 538, 556, 567, 592, 592, 688, 694], "ζ = 1": [155, 155, 171, 171, 171, 210, 221, 221, 223, 275, 291, 292, 292, 302, 302, 305, 307, 341, 341, 343, 356, 356, 363, 363, 364, 378, 381, 381, 398, 398, 403, 415, 462, 462, 493, 493, 496, 507, 539, 554, 591, 591, 603, 654, 694]}, "(ζ, ζ, 0)": {"ζ = 0": [0, 0, 0, 160, 160, 160, 174, 174, 178, 248, 248, 283, 283, 283, 316, 316, 316, 326, 326, 326, 336, 336, 343, 343, 343, 355, 355, 355, 412, 414, 414, 497, 500, 500, 524, 531, 531, 531, 536, 536, 538, 588, 588, 689, 710], "ζ = 1/2": [107, 146, 165, 173, 176, 191, 192, 194, 236, 243, 270, 291, 309, 312, 318, 327, 327, 330, 330, 335, 336, 342, 345, 351, 354, 368, 380, 384, 389, 402, 411, 433, 470, 479, 491, 505, 510, 530, 532, 535, 577, 578, 606, 689, 695], "ζ = 1": [155, 155, 171, 171, 171, 210, 221, 221, 223, 275, 291, 292, 292, 302, 302, 305, 307, 341, 341, 343, 356, 356, 363, 363, 364, 378, 381, 381, 398, 398, 403, 415, 462, 462, 493, 493, 496, 507, 539, 554, 591, 591, 603, 654, 694]}, "(ζ, ζ, ζ)": {"ζ = 0": [0, 0, 0, 160, 160, 160, 174, 174, 178, 248, 248, 283, 283, 283, 316, 316, 316, 326, 326, 326, 336, 336, 343, 343, 343, 355, 355, 355, 412, 414, 414, 497, 500, 500, 524, 531, 531, 531, 536, 536, 538, 588, 588, 689, 710], "ζ = 1/4*": [75, 75, 143, 161, 171, 171, 181, 181, 201, 250, 250, 294, 301, 301, 315, 322, 322, 329, 329, 333, 333, 339, 339, 345, 348, 354, 368, 368, 403, 414, 414, 459, 490, 491, 491, 520, 520, 526, 539, 539, 576, 582, 582, 691, 708], "ζ = 1/2": [114, 114, 162, 176, 176, 183, 183, 209, 246, 270, 270, 297, 297, 310, 313, 322, 322, 326, 326, 336, 346, 349, 349, 353, 353, 371, 371, 371, 390, 407, 407, 420, 473, 493, 493, 502, 502, 527, 536, 536, 578, 578, 594, 694, 701]}}, "density_of_states": {"bin_width_cm-1": 40, "percent_of_modes": [0, 0, 1, 3, 12, 3, 5, 10, 21, 10, 6, 3, 9, 6, 6, 1, 1, 4]}, "mean_frequency_cm-1": 370, "mean_frequency_by_element_cm-1": {"Mg": 311, "Zr": 253, "O": 429}, "debye_temperature_of_the_mean_frequency_K": 710, "widest_gap_cm-1": 47, "branch_groups": [{"branches": 43, "range_cm-1": [0, 607], "kinetic_energy_percent": {"O": 52, "Mg": 41}}, {"branches": 2, "range_cm-1": [654, 710], "kinetic_energy_percent": {"O": 85, "Mg": 11}}], "zero_point_energy_meV_per_atom": 68.8, "vibrational_free_energy_meV_per_atom": {"50 K": 69, "100 K": 68, "200 K": 62, "298 K": 49, "600 K": -26, "1000 K": -181}, "vibrational_entropy_J_per_K_mol_atoms": {"50 K": 0.3, "100 K": 2.3, "200 K": 9.2, "298 K": 16.0, "600 K": 30.9, "1000 K": 43.1}, "isochoric_heat_capacity_J_per_K_mol_atoms": {"50 K": 1.1, "100 K": 5.6, "200 K": 14.5, "298 K": 19.0, "600 K": 23.2, "1000 K": 24.3}, "isochoric_specific_heat_at_298_K_J_per_g_K": 0.78, "mean_on_site_force_constant_N_per_m": {"Mg": 157, "Zr": 490, "O": 190}, "rms_displacement_along_one_axis_at_298_K_Å": {"Mg": 0.075, "Zr": 0.056, "O": 0.069}, "rms_displacement_along_one_axis_at_0_K_Å": {"Mg": 0.051, "Zr": 0.032, "O": 0.053}}, "ground_state": {"method": "r²SCAN", "program": "dft", "energy_above_hull_meV_per_atom": 139, "magnetic_order": "none"}, "notes_on_the_results": {"notes": ["The zone's boundary is listed only where a wave doubles the cell. The softest mode there has 43% of its kinetic energy on Zr, 34% on Mg and 23% on O, and moves the atoms mostly across the wavevector."]}, "run_times": {"this_property": ["r²SCAN single point, 7 runs (15 atoms, 4×4×4 k-mesh): 9 to 20 s each on 4 vCPUs (AMD EPYC), summing to 2.1 min.", "r²SCAN single point, 27 runs: from 9 s (30 atoms, 32 k-points) to 27 s (60 atoms, 16 k-points) on 16 vCPUs (AMD EPYC), summing to 7.8 min.", "r²SCAN DFPT permittivity and Born charges with their ground state (15 atoms, 4×4×4 k-mesh, further k-points of its own for the field's response): 18 s on 4 vCPUs (AMD EPYC).", "phonopy, phonon spectrum and thermal properties from given force constants (15 atoms): 6 s on 4 vCPUs (Intel Xeon).", "phonopy, phonon density of states from given force constants (15 atoms): 4 s on 4 vCPUs (Intel Xeon).", "phonopy, phonon dispersion from given force constants (15 atoms): 2 s on 4 vCPUs (Intel Xeon).", "Together these used 2.3 vCPU-hours."]}}